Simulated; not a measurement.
{"formula": "BaAuSF", "space_group": "Cmme", "property": "band gap", "method": {"name": "HSE06, without phonons or spin–orbit coupling, but for the values that name the coupling", "program": "dft", "known_error": "In our tests on 150 semiconductors to which it gave 1 to 4 eV, HSE06 missed the measured gap by 0.3 eV on average, and was up to about 1 eV too narrow in ionic ones."}, "notes": ["The change that spin–orbit coupling makes to the gap is from HSE06 made self-consistent with it.", "In our tests on 16 gaps under 4 eV, HSE06 with the coupling was 0.2 eV narrower than measured on average, and it can be 1 eV narrower in an ionic crystal.", "Coordinates of k are in the reciprocal axes of the conventional cell."], "values": {"band_gap_eV": 2.35, "gap_type": "indirect, but nearly direct", "valence_top_at": "zone-boundary point k = (0, 0, 0.5)", "conduction_bottom_at": "Γ", "least_direct_gap_eV": 2.37, "least_direct_gap_at": "Γ", "band_gap_with_spin_orbit_eV": 2.17, "least_direct_gap_with_spin_orbit_eV": 2.19}, "structure": {"cell": {"a": 6.247, "b": 6.217, "c": 9.185}, "sites": [["Ba", "4g", 0, 0.25, 0.3389], ["Au", "4e", 0.25, 0.25, 0], ["S", "4g", 0, 0.25, 0.8078], ["F", "4b", 0.25, 0, 0.5]], "relaxed_in": "r²SCAN", "starting_structure": "a guess, made by putting other elements into another crystal's structure, and relaxing or resizing it with learned potentials"}, "ground_state": {"method": "r²SCAN", "program": "dft", "energy_above_hull_meV_per_atom": 0, "band_gap_eV": 1.93, "band_gap_with_spin_orbit_eV": 1.74, "magnetic_order": "none"}, "run_times": {"this_property": ["HSE06 single point with band energies, 2 runs (8 atoms): 9 s (18 k-points, bands at 1 k-point) and 19 s (75 k-points, bands at 3 k-points) on 16 vCPUs (AMD EPYC).", "HSE06+SOC single point with band energies (8 atoms, 18 k-points, bands at 1 k-point): 34 s on 16 vCPUs (AMD EPYC).", "Together these used 17 vCPU-minutes."]}}